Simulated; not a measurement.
{"property": "ideal shear strength", "host": "Ge", "host_structure": "diamond-cubic", "load": "shear on (1 1 1) along [1 1 -2]", "guest": "P on 1 of 16 Ge sites", "cell": "Ge15P", "series": ["The ideal strength of diamond-cubic Ge in shear on (1 1 1) along [1 1 -2], with a guest on 1 of 16 Ge sites", "The ideal strength of diamond-cubic Ge in shear on (1 1 1) along [1 1 -2], by its share of P on Ge sites"], "definition": "The crystal's (1 1 1) planes, whose normal is z, are sheared evenly towards [1 1 -2], which is x, with its atoms and the other five stresses relaxed. The guests form an ordered, neutral superlattice, whether or not so much would dissolve. Its planes of guests can set the peak, so a random solution's strength may be quite different. The ideal strength is the first peak of the true stress against the engineering strain, along a path that keeps the cell's periodicity and the symmetry that the load leaves. It is an upper bound for a crystal with no defects, and real ones usually fail far below it.", "method": "r²SCAN, PBEsol and RPBE each relaxed the crystal and followed its own path, in VASP 6.6.1 (a patched build), in a cell of 16 atoms with 216 k-points and Gaussian smearing of 0.1 eV. All values are from plane waves to 600 eV and the PAW datasets Ge_d_GW and P_h. Stresses were corrected for the basis's Pulay stress. An optimiser of ours relaxed whatever the load's symmetry leaves free, until what was left should change the stress by about 1% or 0.02 GPa, though a point, even the peak, can be some 6% high where the crystal is about to give way. The highest point was then nudged, within that symmetry, and relaxed again more tightly. A fall of under 2% or 0.1 GPa isn't counted as a peak. The peak is the highest calculated point, so its strain can be off by half a step, and its stress can be about 2% low. HSE06 is a single point at r²SCAN's peak, on 8 k-points. Its stress is the slope of its energy along that path, with r²SCAN's change to the finer mesh added, so it only estimates its own peak. The runs had no spin, and at the highest stress a start from parallel moments found no lower state. With no load, the cell was also relaxed from a shake, which found nothing over 0.015 eV lower. It was then relaxed with each unlike bond of the guest pulled open by 1 Å, which found nothing over 0.01 eV lower. The pure host's path, on its own usual k-mesh, was tested near its highest stress, and further back if it was unstable there. The test took the phonons by finite displacements (Phonopy), at the 16 wavevectors of a supercell of 32 atoms with 64 k-points, and long waves in every direction from the elastic constants under that stress. It misses instabilities at other wavevectors, and any that has healed by that strain. Wavevectors are in the conventional cell's reciprocal vectors. Gaps are those on the k-mesh. There is no spin–orbit coupling, zero-point motion or temperature.", "known_errors": "Values of this sort haven't been checked against measurements. In a sample of cases, a finer k-mesh with less smearing moved most peaks by under 1%, but several metals' by up to 7%. Where a curve pauses, the mesh can also decide whether that pause counts as the first peak, and so change the value severalfold. Single points in a second code, our DFT code, on the same structures gave most peak stresses within 2%, and all over 1 GPa within 6%. Where PBEsol's peak was estimated in the same way as HSE06's, as a test, it missed that functional's own by 1% at the median, but by over 10% in a few cases. With free carriers the first slope is less certain than the peak. On the finer mesh with less smearing it rose by 6% with B in Si, though it didn't move with Si in AlN.", "peak_stress_GPa": {"r2SCAN": 5.66, "PBEsol": 3.93, "RPBE": 4.33, "HSE06": 6.2}, "agreement": "The methods span 2.27 GPa, or 45% of their mean size.", "strain_at_the_peak_percent": {"r2SCAN": 38.5, "PBEsol": 25.8, "RPBE": 35.0}, "how_the_path_ends": {"r2SCAN, PBEsol and RPBE": "The stress passes through a smooth peak."}, "earlier_instability": "Whether a distortion that the path forbids sets in earlier wasn't tested. In r²SCAN, in the pure host, no tested phonon or long wave is clearly unstable at a strain of 24.5%, where the stress is 98% of its highest.", "pure_host_peak_stress_on_the_same_k_points_GPa": {"r2SCAN": 6.19, "PBEsol": 4.73, "RPBE": 4.94}, "change_from_the_pure_host_percent": {"r2SCAN": -8.6, "PBEsol": -17.0, "RPBE": -12.3}, "agreement_on_the_change": "The methods agree on the sign. They span 8.4 percentage points, or 66% of their mean size.", "unstrained_crystal": {"space_group": "F-43m (216)", "conventional_cell_to_which_the_indices_refer_as_a_mean_over_the_supercell": {"r2SCAN": {"a_ang": 5.682}, "PBEsol": {"a_ang": 5.673}, "RPBE": {"a_ang": 5.819}}, "volume_that_the_guest_adds_good_to_about_1_r2SCAN_ang3": -0.4, "structure_r2SCAN": {"cell_ang": [[-2.318, 4.015, 6.557], [-2.318, -4.015, 6.557], [4.637, 0.0, 6.557]], "atoms_ang": ["Ge 0.000 0.000 2.452", "Ge 2.328 0.000 3.272", "Ge 2.325 0.000 5.740", "Ge -1.164 -2.016 3.272", "Ge -1.163 -2.014 5.740", "Ge 1.164 -2.016 6.564", "Ge 1.158 -2.006 9.017", "Ge -1.164 2.016 3.272", "Ge -1.163 2.014 5.740", "Ge 1.164 2.016 6.564", "Ge 1.158 2.006 9.017", "Ge -2.328 0.000 6.564", "Ge -2.316 0.000 9.017", "Ge 0.000 0.000 9.836", "Ge 0.000 0.000 12.293", "P 0.000 0.000 0.000"]}}, "path_r2SCAN": {"columns": ["strain_percent", "stress_GPa", "energy_meV_per_atom", "volume_change_percent", "strain_along_z_percent", "the_Ge–Ge_bond_that_stretches_most_ang", "gap_eV"], "rows": ["0.0 | 0.0 | 0.0 | 0.0 | 0.0 | 2.468 | 0.0", "1.4 | 0.38 | 0.4 | 0.1 | 0.1 | 2.472 | 0.0", "3.5 | 0.89 | 2.3 | 0.1 | 0.3 | 2.477 | 0.0", "7.0 | 1.65 | 8.7 | -0.2 | 0.6 | 2.485 | 0.0", "10.5 | 2.5 | 19.1 | -0.6 | 0.7 | 2.492 | 0.0", "14.0 | 3.31 | 33.7 | -1.0 | 0.8 | 2.498 | 0.0", "17.5 | 4.12 | 52.5 | -1.3 | 0.9 | 2.506 | 0.0", "21.0 | 4.74 | 75.1 | -1.8 | 0.7 | 2.515 | 0.0", "24.5 | 5.18 | 100.3 | -2.2 | 0.6 | 2.524 | 0.0", "28.0 | 5.41 | 127.3 | -2.7 | 0.5 | 2.533 | 0.0", "31.5 | 5.44 | 155.1 | -3.4 | 0.2 | 2.54 | 0.0", "35.0 | 5.54 | 183.1 | -4.2 | -0.1 | 2.551 | 0.0", "38.5 | 5.66 | 211.8 | -4.9 | -0.4 | 2.564 | 0.0", "42.0 | 5.53 | 239.8 | -5.8 | -0.7 | 2.579 | 0.0", "45.5 | 5.2 | 266.8 | -6.8 | -1.1 | 2.589 | 0.0"]}, "path_PBEsol_strain_percent_and_stress_GPa": "0.0 0.0; 1.4 0.33; 3.5 0.79; 7.0 1.46; 10.5 2.16; 14.0 2.8; 17.5 3.35; 21.0 3.71; 24.5 3.92; 25.8 3.93; 28.0 3.89; 31.5 3.83; 35.0 3.86; 38.5 3.62", "path_RPBE_strain_percent_and_stress_GPa": "0.0 0.0; 1.4 0.37; 3.5 0.9; 7.0 1.66; 10.5 2.4; 14.0 3.04; 17.5 3.56; 21.0 3.94; 24.5 4.18; 28.0 4.28; 29.8 4.3; 30.6 4.3; 31.5 4.26; 35.0 4.33; 38.5 4.18", "at_the_highest_stress_r2SCAN": {"space_group": "Cm (8)", "stresses_xx_yy_zz_yz_xz_xy_GPa_tension_positive": [0.01, 0.01, 0.03, 0.0, 5.66, 0.0], "bonds_in_the_cell_with_their_lengths_unstrained_and_here_ang": ["2 Ge–Ge: 2.45 to 2.54", "2 Ge–Ge: 2.46 to 2.55", "4 Ge–Ge: 2.47 to 2.56", "2 Ge–Ge: 2.45 to 2.53", "2 Ge–Ge: 2.47 to 2.55", "2 Ge–Ge: 2.45 to 2.52", "1 Ge–P: 2.45 to 2.50", "4 more sets", "2 Ge–Ge: 2.46 to 2.44", "4 Ge–Ge: 2.45 to 2.43", "2 Ge–P: 2.45 to 2.42"], "structure": {"cell_ang": [[0.359, 4.103, 6.529], [0.359, -4.103, 6.529], [6.86, 0.0, 6.529]], "atoms_ang": ["Ge 0.992 0.000 2.340", "Ge 3.318 0.000 3.388", "Ge 4.482 0.000 5.662", "Ge 0.104 -2.072 3.317", "Ge 1.198 -2.092 5.636", "Ge 3.564 -2.071 6.612", "Ge 4.605 -2.082 8.924", "Ge 0.104 2.072 3.317", "Ge 1.198 2.092 5.636", "Ge 3.564 2.071 6.612", "Ge 4.605 2.082 8.924", "Ge 0.290 0.000 6.603", "Ge 1.382 0.000 8.876", "Ge 3.735 0.000 9.854", "Ge 4.827 0.000 12.157", "P -0.079 0.000 0.082"]}}, "gaps_there_on_HSE06's_mesh_eV": {"HSE06": 0.0, "r2SCAN": 0.0}, "run_times": ["r²SCAN relaxation of the crystal, in VASP, 2 runs (2 atoms): 35 to 154 s each on 16 vCPUs (AMD EPYC).", "r²SCAN relaxations of the crystal with its guest, in VASP (16 atoms): 4,791 s on 32 vCPUs (AMD EPYC).", "r²SCAN relaxation of the crystal, in VASP (16 atoms): 9,297 s on 32 vCPUs (AMD EPYC).", "r²SCAN relaxations along the path, in VASP, 13 runs (16 atoms): 1,591 to 6,669 s each on 32 vCPUs (AMD EPYC, Intel Xeon).", "r²SCAN relaxations along the path, in VASP, 7 runs (2 atoms): 726 to 1,581 s each on 16 vCPUs (AMD EPYC, Intel Xeon).", "r²SCAN phonons and stiffness of the unstrained crystal, in VASP (32 atoms): 3,230 s on 32 vCPUs (AMD EPYC).", "r²SCAN phonons and stiffness of the strained crystal, in VASP (32 atoms): 5,854 s on 32 vCPUs (Intel Xeon).", "r²SCAN single point at the peak, and a trial of moments, in VASP (16 atoms): 1,742 s on 32 vCPUs (AMD EPYC).", "HSE06 single point at the peak, in VASP (16 atoms): 2,283 s on 32 vCPUs (Intel Xeon).", "r²SCAN single point at the peak, in VASP (16 atoms): 93 s on 32 vCPUs (Intel Xeon).", "PBEsol relaxation of the crystal, in VASP (16 atoms): 297 s on 32 vCPUs (Intel Xeon).", "PBEsol relaxations along the path, in VASP, 9 runs (16 atoms): 1,415 to 2,441 s each on 32 vCPUs (AMD EPYC, Intel Xeon).", "PBEsol relaxation of the crystal, in VASP (2 atoms): 47 s on 16 vCPUs (AMD EPYC).", "PBEsol relaxations along the path, in VASP (2 atoms): 526 s on 16 vCPUs (AMD EPYC).", "RPBE relaxation of the crystal, in VASP (16 atoms): 758 s on 32 vCPUs (Intel Xeon).", "RPBE relaxations along the path, in VASP, 12 runs (16 atoms): 1,257 to 4,740 s each on 32 vCPUs (AMD EPYC, Intel Xeon).", "RPBE relaxation of the crystal, in VASP (2 atoms): 286 s on 16 vCPUs (AMD EPYC).", "RPBE relaxations along the path, in VASP (2 atoms): 551 s on 16 vCPUs (AMD EPYC)."]}